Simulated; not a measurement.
{"series": "Tensile strength of grain boundaries of Cu (fcc) with Mg", "what_changes": "the boundary, and with it the coverage", "about": "These values are gathered from the members' own records, and the series may have further members that aren't given here. A pair of members is compared in the methods that have both. The methods disagree on it if two put it in opposite orders, each by more than any stated margin, and it's otherwise too close to tell if one is within that margin. Signs are counted likewise. A percentage is null where the mean size is within the margin. Agreement between methods doesn't show that they're right.", "quantities": [{"quantity": "the ideal tensile strength, in GPa", "methods_and_checks": ["Plane-wave PAW DFT in VASP 6.6.1 (our patched build, which its runs name), at 0 K, without vibrations or spin–orbit coupling. A periodic bicrystal is stretched along its boundaries' normal, with its width held at the bulk's and no shear strain, and its atoms are relaxed at each step. The strength is the highest normal stress on that path. r²SCAN, PBEsol and RPBE each have a path of their own, on their own lattice and with their own random shaking. The cell is too small for a crack or a dislocation to start locally, so this is an ideal strength, far above a real one. In our tests, other shaking and a finer k-mesh changed 15 strengths of six boundaries by a median 2%, but one by over 10% (Cu with Bi), and moved Cu's stresses before the peak by up to 9% of its strength, and Al's by about 5%. Merely rerunning an Ir boundary that rearranges changed its strength by up to 12%. Doubling the cell's narrow side lowered the strength of Mo's Σ5 (310) by 11%, and made the Σ3 (111) of Mo and W give way sooner too, but didn't change that of NiAl's Σ5 (310). A second code, our DFT code, with the unstretched cell's height and shear relaxed, gave seven r²SCAN strengths from 5% lower to 0.5% higher. This sort passed its lab check, of the sign of a guest's effect in metals, but with no margin. By the median of two or three boundaries, r²SCAN had the right sign for 36 of 37 pairs of guest and metal that mechanical tests find embrittled, and for 4 of 6 that they find strengthened. Three of those six changes are within 2% of zero, and it wrongly has Th weaken Ir by about 30%. Two more pairs had too few values. Most of the measurements are loose, and the strengths' sizes are unchecked."], "members": [{"member": "Σ5 (210)[001] symmetric tilt boundary, at 7.0 atoms per nm²", "r²SCAN": 13.1, "PBEsol": 13.4, "RPBE": 10.8}, {"member": "Σ5 (310)[001] symmetric tilt boundary, at 4.9 atoms per nm²", "r²SCAN": 15.8, "PBEsol": 16.2, "RPBE": 12.4}], "agreement": {"margin": 0.8, "all methods": {"on_each_member's_sign": {"agree": 2, "disagree": 0}, "on_each_pair's_order": {"agree": 1, "disagree": 0}}, "PBEsol against r²SCAN": {"on_each_member's_sign": {"agree": 2, "disagree": 0}, "on_each_pair's_order": {"agree": 1, "disagree": 0}, "mean_difference": 0.35, "mean_absolute_difference_as_percent_of_the_mean_size": 2.4, "mean_absolute_difference_in_changes_between_members_as_percent_of_their_mean_size": 3.7}, "RPBE against r²SCAN": {"on_each_member's_sign": {"agree": 2, "disagree": 0}, "on_each_pair's_order": {"agree": 1, "disagree": 0}, "mean_difference": -2.85, "mean_absolute_difference_as_percent_of_the_mean_size": 19.7, "mean_absolute_difference_in_changes_between_members_as_percent_of_their_mean_size": 40.7}}}, {"quantity": "its change from that of the clean boundary, in per cent", "methods_and_checks": ["Plane-wave PAW DFT in VASP 6.6.1 (our patched build, which its runs name), at 0 K, without vibrations or spin–orbit coupling. A periodic bicrystal is stretched along its boundaries' normal, with its width held at the bulk's and no shear strain, and its atoms are relaxed at each step. The strength is the highest normal stress on that path. r²SCAN, PBEsol and RPBE each have a path of their own, on their own lattice and with their own random shaking. The cell is too small for a crack or a dislocation to start locally, so this is an ideal strength, far above a real one. In our tests, other shaking and a finer k-mesh changed 15 strengths of six boundaries by a median 2%, but one by over 10% (Cu with Bi), and moved Cu's stresses before the peak by up to 9% of its strength, and Al's by about 5%. Merely rerunning an Ir boundary that rearranges changed its strength by up to 12%. Doubling the cell's narrow side lowered the strength of Mo's Σ5 (310) by 11%, and made the Σ3 (111) of Mo and W give way sooner too, but didn't change that of NiAl's Σ5 (310). A second code, our DFT code, with the unstretched cell's height and shear relaxed, gave seven r²SCAN strengths from 5% lower to 0.5% higher. This sort passed its lab check, of the sign of a guest's effect in metals, but with no margin. By the median of two or three boundaries, r²SCAN had the right sign for 36 of 37 pairs of guest and metal that mechanical tests find embrittled, and for 4 of 6 that they find strengthened. Three of those six changes are within 2% of zero, and it wrongly has Th weaken Ir by about 30%. Two more pairs had too few values. Most of the measurements are loose, and the strengths' sizes are unchecked."], "members": [{"member": "Σ5 (210)[001] symmetric tilt boundary, at 7.0 atoms per nm²", "r²SCAN": -31.5, "PBEsol": -37.3, "RPBE": -26.8}, {"member": "Σ5 (310)[001] symmetric tilt boundary, at 4.9 atoms per nm²", "r²SCAN": -9.5, "PBEsol": -12.6, "RPBE": -2.8}], "agreement": {"margin": 10.0, "all methods": {"on_each_member's_sign": {"agree": 1, "disagree": 0, "too_close_to_tell": 1}, "on_each_pair's_order": {"agree": 1, "disagree": 0}}, "PBEsol against r²SCAN": {"on_each_member's_sign": {"agree": 1, "disagree": 0, "too_close_to_tell": 1}, "on_each_pair's_order": {"agree": 1, "disagree": 0}, "mean_difference": -4.45, "mean_absolute_difference_as_percent_of_the_mean_size": 21.7, "mean_absolute_difference_in_changes_between_members_as_percent_of_their_mean_size": 12.3}, "RPBE against r²SCAN": {"on_each_member's_sign": {"agree": 1, "disagree": 0, "too_close_to_tell": 1}, "on_each_pair's_order": {"agree": 1, "disagree": 0}, "mean_difference": 5.7, "mean_absolute_difference_as_percent_of_the_mean_size": 27.8, "mean_absolute_difference_in_changes_between_members_as_percent_of_their_mean_size": 9.1}}}]}